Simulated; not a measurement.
{"material": "R-3 La₄Ti₃O₁₂(01-12) on P4₂/mnm MgF₂(101)", "family": "junctions of semiconductors and insulators", "design": {"substrate": "MgF2", "film": "La4Ti3O12", "fit": 1}, "method": "One abrupt interface between two stoichiometric slabs in vacuum, at 0 K, with the film strained to the substrate. Indices are on the axes of each space group's standard setting. Each crystal was relaxed beforehand in r²SCAN+rVV10 in VASP. The learned potential PET-MAD ranked its faces and endings, and with D3 chose the arrangement, and but for magnetic metals and some other magnets set the film's thinning and inner displacements and each slab's far face, which DFT holds as they are. r²SCAN+rVV10 in our DFT code (PAW, 480 eV, dipole correction) relaxed up to 6 Å on each side of the interface, and the same atoms of each slab alone, for up to three pairs of endings. The values are those of the pair with the highest work of separation less the cost of its two cuts, which is the potential's less what the bare slabs gain in DFT. Band edges are those of the unstrained bulk crystals in HSE06, plus any spin–orbit shift from r²SCAN in VASP, lined up by the atoms' potentials in each slab's middle, and followed to the interface along any field there.", "check_against_measurements": {"summary": "The valence offsets were compared with published measurements on 103 pairs, whatever face was measured, and the conduction offsets on 40, many of them derived from measured gaps. They were 0.91 and 0.93 eV off (root mean square). Half of the valence offsets were within 0.38 eV, but 19 missed by over 1 eV, and the worst by 3.9 eV. Sorted afterwards, those with a face that is said to be made neutral by a partly filled plane, or with a warning of a field, did no better than predicting no change, and those with a gap of over 6 eV were about 1.2 eV off. The work and the dipole are unchecked. About a fifth of the library was added after this comparison: most of its magnets, ordered alloys and semimetals, every crystal of over 24 atoms, and those with Pr, Nd or a noble gas.", "properties": {"valence offset": {"bar": "missed, with a mean error in a change of 0.92 eV, against a bar of 0.35 and 1.76 for predicting no change", "least_change_taken_as_resolved": "0.95 eV"}, "conduction offset": {"bar": "missed, with a mean error in a change of 0.70 eV, against a bar of 0.35 and 1.42 for predicting no change", "least_change_taken_as_resolved": "0.95 eV"}}}, "known_limit": "Our DFT code often warns that a k-mesh, which is shifted off Γ, lacks the crystal's symmetry. For 107 bulk crystals with that warning, the HSE06 gaps were within 0.1 eV of VASP's. Its effect on the slabs is untested.", "warnings": ["Nothing tests how far the two crystals would react in time, or whether this interface could be grown. Other faces, endings or oxygen contents can give very different values."], "caution": "Some of these results are doubtful; see the notes after them.", "substrate": {"formula": "MgF2", "space_group": "P4_2/mnm", "lattice_lengths_A": [4.586, 4.586, 3.027], "face": "(101)", "cells_in_the_ending": 1, "outer_planes_before_relaxing": "F₂, Mg₂ at 0.8 Å, F₂ at 1.5 Å, F₂ at 2.5 Å", "on_the_relaxed_bare_face": "each element's outermost atom lies at a depth of 0.0 Å for F and 0.8 Å for Mg", "hse06_gap_eV": 9.63, "r2scan_rvv10_gap_without_spin_orbit_coupling_eV": 8.14, "spin_orbit_coupling_included": false, "bare_ionisation_energy_eV": 10.64, "bare_electron_affinity_eV": 1.01}, "film": {"formula": "La4Ti3O12", "space_group": "R-3", "lattice_lengths_A": [5.55, 5.55, 26.082], "face": "(01-12)", "cells_in_the_ending": 1, "outer_planes_before_relaxing": "LaO, LaO at 0.6 Å, O₂ at 0.9 Å, TiO at 1.3 Å", "on_the_relaxed_bare_face": "each element's outermost atom lies at a depth of 0.0 Å for O, 0.2 Å for La and 1.1 Å for Ti", "note": "The lattice lengths are the unstrained crystal's, and the bare levels the strained film's.", "hse06_gap_eV": 4.5, "r2scan_rvv10_gap_without_spin_orbit_coupling_eV": 3.38, "spin_orbit_coupling_included": true, "bare_ionisation_energy_eV": 5.37, "bare_electron_affinity_eV": 0.88}, "fit": "1 cell of La₄Ti₃O₁₂(01-12) on 2 of MgF₂(101), with [2-1-10] along [10-1], in 50.4 Å² and 172 atoms; the film is strained by −1.0% and −1.0% in the plane and +1.0% along its normal", "values": {"valence_offset_eV": 2.26, "conduction_offset_eV": -2.88, "work_of_separation_J_per_m2": 1.39, "shortest_distance_across_A": 1.97, "interface_dipole_eV": -3.01, "alignment": "straddling (type I), with the lower conduction edge in La₄Ti₃O₁₂ and the higher valence edge in La₄Ti₃O₁₂"}, "standard_errors": {}, "definitions": {"valence_offset_eV": "The film's valence edge less the substrate's.", "conduction_offset_eV": "The film's conduction edge less the substrate's.", "work_of_separation_J_per_m2": "The energy to part the interface into two relaxed slabs, with the film still strained.", "shortest_distance_across_A": "The shortest distance between an atom of the substrate and one of the film.", "interface_dipole_eV": "How far joining raises the film's levels against the substrate's, from where a common vacuum level puts them."}, "search": ["the learned potential PET-MAD, with D3's dispersion, relaxed 32 placings, and has a work of separation of 1.47 J/m² for this one", "MgF₂ ends, before relaxing and in one cell of its face, in F₂, Mg₂ at 0.8 Å, F₂ at 1.5 Å, F₂ at 2.5 Å", "La₄Ti₃O₁₂ ends, before relaxing and in one cell of its face, in LaO, LaO at 0.6 Å, O₂ at 0.9 Å, TiO at 1.3 Å"], "other_endings": [], "bonding": "shortest distance across 1.97 Å (O–Mg, the film's atom first); contacts within 1.17 times their covalent radii and 0.7 Å of both atoms' shortest: O–Mg 9.9 per nm² at 1.97–2.20 Å, La–F 11.9 per nm² at 2.50–3.07 Å, Ti–F 2.0 per nm² at 2.53 Å", "structure": {"cell_A": [[0.0, 5.495, 0.0], [-9.173, 0.0, 0.0], [0.0, 0.0, 51.2]], "symbols": "F F Mg Mg F F F F Mg Mg F F F F Mg Mg F F F F Mg Mg F F F F Mg Mg F F F F Mg Mg F F F F Mg Mg F F F F Mg Mg F F F F Mg Mg F F F F Mg Mg F F F F Mg Mg F F F F Mg Mg F F F F Mg Mg F F F F Mg Mg F F F F Mg Mg F F F F Mg Mg F F La O O La O O Ti O O Ti O O Ti O O La O O La La O O La O O Ti O O Ti O O Ti O O La O O La La O O La O O Ti O O Ti O O Ti O O La O O La La O O La O O Ti O O Ti O O Ti O O La O O La", "substrate_atoms": 96, "positions_from_the_learned_potential_A": [[-3.21, 5.0, 6.79], [-3.68, 2.26, 6.79], [-4.46, 0.72, 7.58], [-2.42, 3.47, 7.58], [-1.4, 1.84, 8.25], [-0.9, 4.58, 8.25], [-3.2, 3.35, 9.37], [-3.68, 0.6, 9.37], [-4.61, 4.5, 10.08], [-2.27, 1.75, 10.08], [-1.4, 0.16, 10.85], [-0.9, 2.9, 10.85], [-3.2, 1.68, 11.86], [-3.68, 4.43, 11.86], [-4.59, 2.84, 12.62], [-2.29, 0.09, 12.62], [-1.39, 4.0, 13.39], [-0.9, 1.25, 13.39], [-3.2, 0.01, 14.38], [-3.68, 2.76, 14.38], [-4.59, 1.17, 15.15], [-2.29, 3.92, 15.15], [-1.39, 2.33, 15.91], [-0.9, 5.08, 15.91], [-3.2, 3.84, 16.91], [-3.68, 1.1, 16.91], [-4.59, 5.0, 17.67], [-2.29, 2.25, 17.67], [-1.39, 0.66, 18.44], [-0.9, 3.41, 18.44], [-3.2, 2.18, 19.44], [-3.68, 4.92, 19.44], [-4.59, 3.33, 20.2], [-2.29, 0.59, 20.2], [-1.41, 4.48, 20.97], [-0.84, 1.71, 20.9], [-3.24, 0.55, 21.97], [-3.73, 3.27, 22.0], [-4.63, 1.7, 22.75], [-2.33, 4.43, 22.76], [-1.31, 2.87, 23.26], [-1.07, 0.28, 23.39], [-3.17, 4.25, 24.53], [-3.51, 1.55, 24.67], [-4.51, 5.37, 25.21], [-1.45, 1.67, 24.72], [-1.52, 0.43, 26.09], [-1.33, 2.96, 26.18], [-7.79, 5.0, 6.79], [-8.26, 2.26, 6.79], [-9.04, 0.72, 7.58], [-7.01, 3.47, 7.58], [-5.99, 1.84, 8.25], [-5.48, 4.58, 8.25], [-7.78, 3.35, 9.37], [-8.27, 0.6, 9.37], [-0.02, 4.5, 10.08], [-6.86, 1.75, 10.08], [-5.98, 0.16, 10.85], [-5.48, 2.9, 10.85], [-7.78, 1.68, 11.86], [-8.27, 4.43, 11.86], [0.0, 2.84, 12.62], [-6.88, 0.09, 12.62], [-5.97, 4.0, 13.39], [-5.49, 1.25, 13.39], [-7.78, 0.01, 14.38], [-8.27, 2.76, 14.38], [0.0, 1.17, 15.15], [-6.88, 3.92, 15.15], [-5.97, 2.33, 15.91], [-5.49, 5.08, 15.91], [-7.78, 3.84, 16.91], [-8.27, 1.1, 16.91], [0.0, 5.0, 17.67], [-6.88, 2.25, 17.67], [-5.97, 0.66, 18.44], [-5.49, 3.41, 18.44], [-7.78, 2.18, 19.44], [-8.27, 4.92, 19.44], [0.0, 3.33, 20.2], [-6.88, 0.59, 20.2], [-5.97, 4.49, 21.0], [-5.51, 1.76, 20.98], [-7.71, 0.49, 22.01], [-8.21, 3.27, 21.94], [-9.06, 1.66, 22.61], [-6.9, 4.4, 22.86], [-6.05, 2.76, 23.61], [-5.4, 0.03, 23.48], [-7.83, 4.39, 24.68], [-8.58, 1.76, 24.58], [-0.28, 4.7, 26.67], [-7.1, 2.71, 25.44], [-6.03, 1.04, 25.78], [-5.49, 3.84, 26.0], [-7.21, 5.4, 44.25], [-6.8, 2.3, 44.41], [-2.5, 3.91, 44.05], [-4.31, 2.43, 43.82], [-4.97, 5.44, 43.83], [-2.34, 1.21, 43.53], [-1.46, 5.12, 43.34], [-8.99, 3.86, 43.49], [-8.88, 0.97, 42.97], [-7.8, 2.59, 42.78], [-6.68, 4.12, 42.31], [-6.42, 1.25, 41.96], [-5.03, 5.21, 41.95], [-4.1, 3.6, 41.79], [-1.52, 4.84, 41.53], [-1.8, 2.42, 41.47], [-3.85, 0.96, 41.24], [-8.39, 2.76, 40.86], [-8.36, 5.24, 40.73], [-5.58, 2.46, 40.06], [-5.58, 4.92, 39.96], [-0.9, 1.23, 39.56], [-2.9, 5.22, 39.34], [-3.19, 2.81, 39.27], [-0.67, 4.06, 39.01], [-8.91, 2.46, 38.81], [-7.52, 0.93, 38.78], [-7.32, 3.67, 38.26], [-6.14, 5.21, 38.13], [-4.97, 1.25, 37.99], [-4.77, 4.0, 37.48], [-3.38, 2.47, 37.44], [-2.44, 0.87, 37.24], [-9.09, 2.12, 36.98], [-0.22, 5.21, 36.91], [-2.23, 3.68, 36.64], [-6.61, 0.03, 36.24], [-6.72, 2.47, 36.19], [-3.93, 5.21, 35.5], [-4.03, 2.15, 35.45], [-8.41, 3.99, 35.05], [-1.25, 2.47, 34.79], [-1.55, 0.06, 34.71], [-8.2, 1.31, 34.45], [-7.26, 5.21, 34.25], [-5.88, 3.68, 34.22], [-5.68, 0.92, 33.71], [-4.5, 2.46, 33.57], [-3.32, 4.0, 33.44], [-3.12, 1.25, 32.92], [-1.74, 5.21, 32.89], [-0.8, 3.61, 32.69], [-7.48, 4.86, 32.45], [-7.74, 2.42, 32.37], [-0.56, 0.96, 32.13], [-5.04, 2.77, 31.75], [-5.08, 5.21, 31.66], [-2.32, 2.45, 30.92], [-2.26, 4.95, 30.86], [-6.82, 1.17, 30.47], [-8.88, 5.13, 30.3], [-9.09, 2.64, 30.01], [-6.63, 4.02, 29.97], [-5.63, 2.44, 29.8], [-4.2, 0.96, 29.86], [-3.99, 3.67, 29.27], [-2.88, 5.23, 28.92], [-1.91, 1.47, 28.66], [-1.41, 4.2, 28.39], [-0.14, 2.32, 28.24], [-8.53, 0.65, 27.99], [-5.76, 2.13, 28.05], [-6.24, 5.25, 27.95], [-8.13, 3.37, 27.26], [-3.88, 0.02, 27.27], [-3.59, 2.48, 27.16]], "relaxed_positions_A": [[-3.21, 5.0, 6.79], [-3.68, 2.26, 6.79], [-4.46, 0.72, 7.58], [-2.42, 3.47, 7.58], [-1.4, 1.84, 8.25], [-0.9, 4.58, 8.25], [-3.2, 3.35, 9.37], [-3.68, 0.6, 9.37], [-4.61, 4.5, 10.08], [-2.27, 1.75, 10.08], [-1.4, 0.16, 10.85], [-0.9, 2.9, 10.85], [-3.2, 1.68, 11.86], [-3.68, 4.43, 11.86], [-4.59, 2.84, 12.62], [-2.29, 0.09, 12.62], [-1.39, 4.0, 13.39], [-0.9, 1.25, 13.39], [-3.2, 0.01, 14.38], [-3.68, 2.76, 14.38], [-4.59, 1.17, 15.15], [-2.29, 3.92, 15.15], [-1.39, 2.33, 15.91], [-0.9, 5.08, 15.91], [-3.2, 3.84, 16.91], [-3.68, 1.1, 16.91], [-4.59, 5.0, 17.67], [-2.29, 2.25, 17.67], [-1.39, 0.66, 18.44], [-0.9, 3.41, 18.44], [-3.2, 2.18, 19.44], [-3.68, 4.92, 19.44], [-4.59, 3.33, 20.2], [-2.29, 0.59, 20.2], [-1.41, 4.48, 20.97], [-0.84, 1.7, 20.9], [-3.24, 0.55, 21.97], [-3.73, 3.27, 22.0], [-4.63, 1.69, 22.76], [-2.34, 4.43, 22.76], [-1.31, 2.87, 23.25], [-1.07, 0.29, 23.39], [-3.18, 4.24, 24.54], [-3.52, 1.54, 24.67], [-4.51, 5.37, 25.21], [-1.45, 1.68, 24.71], [-1.52, 0.46, 26.1], [-1.35, 3.0, 26.16], [-7.79, 5.0, 6.79], [-8.26, 2.26, 6.79], [-9.04, 0.72, 7.58], [-7.01, 3.47, 7.58], [-5.99, 1.84, 8.25], [-5.48, 4.58, 8.25], [-7.78, 3.35, 9.37], [-8.27, 0.6, 9.37], [-0.02, 4.5, 10.08], [-6.86, 1.75, 10.08], [-5.98, 0.16, 10.85], [-5.48, 2.9, 10.85], [-7.78, 1.68, 11.86], [-8.27, 4.43, 11.86], [0.0, 2.84, 12.62], [-6.88, 0.09, 12.62], [-5.97, 4.0, 13.39], [-5.49, 1.25, 13.39], [-7.78, 0.01, 14.38], [-8.27, 2.76, 14.38], [0.0, 1.17, 15.15], [-6.88, 3.92, 15.15], [-5.97, 2.33, 15.91], [-5.49, 5.08, 15.91], [-7.78, 3.84, 16.91], [-8.27, 1.1, 16.91], [0.0, 5.0, 17.67], [-6.88, 2.25, 17.67], [-5.97, 0.66, 18.44], [-5.49, 3.41, 18.44], [-7.78, 2.18, 19.44], [-8.27, 4.92, 19.44], [0.0, 3.33, 20.2], [-6.88, 0.59, 20.2], [-5.97, 4.49, 21.0], [-5.51, 1.76, 20.98], [-7.71, 0.48, 22.01], [-8.2, 3.26, 21.93], [-9.05, 1.65, 22.62], [-6.89, 4.39, 22.86], [-6.05, 2.76, 23.62], [-5.4, 0.03, 23.48], [-7.82, 4.38, 24.67], [-8.58, 1.76, 24.58], [-0.31, 4.72, 26.72], [-7.11, 2.71, 25.45], [-6.04, 1.03, 25.79], [-5.49, 3.83, 26.01], [-7.2, 5.4, 44.27], [-6.8, 2.3, 44.43], [-2.49, 3.91, 44.07], [-4.31, 2.43, 43.84], [-4.97, 5.44, 43.85], [-2.33, 1.21, 43.56], [-1.45, 5.12, 43.36], [-8.99, 3.86, 43.52], [-8.88, 0.97, 42.99], [-7.8, 2.58, 42.8], [-6.67, 4.12, 42.33], [-6.42, 1.25, 41.98], [-5.02, 5.21, 41.98], [-4.1, 3.6, 41.81], [-1.52, 4.84, 41.55], [-1.79, 2.42, 41.5], [-3.84, 0.96, 41.26], [-8.38, 2.76, 40.88], [-8.36, 5.24, 40.76], [-5.57, 2.46, 40.09], [-5.58, 4.92, 39.98], [-0.9, 1.23, 39.59], [-2.89, 5.22, 39.37], [-3.19, 2.81, 39.29], [-0.67, 4.06, 39.03], [-8.9, 2.46, 38.83], [-7.52, 0.93, 38.8], [-7.32, 3.67, 38.28], [-6.14, 5.21, 38.15], [-4.96, 1.25, 38.02], [-4.76, 4.0, 37.5], [-3.38, 2.46, 37.47], [-2.44, 0.87, 37.27], [-9.09, 2.12, 37.01], [-0.21, 5.21, 36.93], [-2.23, 3.68, 36.67], [-6.61, 0.03, 36.27], [-6.71, 2.47, 36.21], [-3.92, 5.21, 35.53], [-4.02, 2.15, 35.48], [-8.41, 3.99, 35.08], [-1.25, 2.47, 34.81], [-1.54, 0.06, 34.74], [-8.2, 1.31, 34.48], [-7.26, 5.21, 34.28], [-5.87, 3.68, 34.24], [-5.67, 0.92, 33.73], [-4.49, 2.46, 33.59], [-3.32, 4.0, 33.46], [-3.12, 1.25, 32.94], [-1.73, 5.21, 32.91], [-0.79, 3.61, 32.71], [-7.47, 4.86, 32.48], [-7.73, 2.43, 32.39], [-0.56, 0.95, 32.15], [-5.02, 2.77, 31.76], [-5.06, 5.2, 31.68], [-2.34, 2.45, 30.93], [-2.29, 4.95, 30.88], [-6.82, 1.18, 30.48], [-8.88, 5.14, 30.32], [-9.1, 2.64, 30.04], [-6.64, 4.01, 29.98], [-5.63, 2.44, 29.8], [-4.2, 0.96, 29.86], [-4.0, 3.67, 29.27], [-2.89, 5.23, 28.93], [-1.9, 1.46, 28.68], [-1.42, 4.19, 28.41], [-0.14, 2.32, 28.27], [-8.53, 0.65, 28.02], [-5.76, 2.13, 28.04], [-6.25, 5.23, 27.96], [-8.14, 3.38, 27.27], [-3.88, 0.01, 27.28], [-3.58, 2.48, 27.15]], "largest_force_eV_per_A": 0.036}, "notes_on_the_results": {"warnings": ["The joined cell has rearranged, moving an atom of Mg in MgF₂ by 1.7 Å, and another search could end elsewhere.", "The crystals have begun to react or mix, and the values include that. These atoms have lost at least half of their shortest bonds to their own crystal, and are bonded to the other: 1 Mg of MgF₂ (from F to O)."]}, "run_times": ["structure search with the learned potential PET-MAD and D3 (172 atoms): 470 s on 16 vCPUs (AMD EPYC).", "r²SCAN+rVV10 potentials and edges of a bulk crystal in our DFT code, 2 runs (6 to 19 atoms): 3 to 8 s each on 16 vCPUs (AMD EPYC).", "HSE06 band edges of a bulk crystal in our DFT code (6 atoms): 5 s on 16 vCPUs (Intel Xeon).", "HSE06 band edges of a bulk crystal in our DFT code (19 atoms): 15 s on 60 vCPUs (AMD EPYC).", "r²SCAN+rVV10 relaxation of a slab in our DFT code, 3 runs (76 to 172 atoms): 84 to 194 s each on 16 vCPUs (AMD EPYC, Intel Xeon).", "r²SCAN+rVV10 single point of a slab in our DFT code, 3 runs (76 to 172 atoms): 28 to 99 s each on 16 vCPUs (AMD EPYC, Intel Xeon)."]}